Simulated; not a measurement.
{"material": "P-3m1 GeSb₄Te₇(0001) on Pmc2₁ AlGaN₂(100) [wurtzite (11-20)]", "family": "junctions of semiconductors and insulators", "design": {"substrate": "AlGaN2", "film": "GeSb4Te7", "fit": 1}, "method": "Our DFT code. r²SCAN+rVV10 with PAW at 480 eV and a dipole correction, on two stoichiometric slabs that meet at one interface, in vacuum. A metal's slab is about 12 Å thick, and another's about 18 to 22 Å, or less in the densest crystals. The learned potential PET-MAD, with D3, thins the strained film, relaxes each slab's far face, and searches the placings of a few stored endings. It moves a magnetic metal, and some other magnets, only as a whole, and those thin as a usual metal does. For up to three pairs of endings, DFT then relaxes up to 6 Å on each side of the interface, with the rest of the film rigid, and the same atoms of each slab alone. The values are those of the pair with the highest work of separation less the cost of its two cuts, which is the potential's less what the bare slabs gain in DFT. Band edges are the unstrained bulk crystals' in HSE06, plus spin–orbit shifts from r²SCAN in VASP where an element is as heavy as Cu (in a magnet, only with Se, Br, Te or I). They are lined up by the atoms' potentials in each slab's middle, and followed to the interface along any field there. Where a metal's carriers enter r²SCAN's own bands, they are read just behind the relaxed atoms. The crystals were relaxed once beforehand in VASP's r²SCAN+rVV10, and PET-MAD ranked their faces.", "check_against_measurements": {"summary": "The valence offsets were compared with published measurements on 103 pairs, whatever face was measured, and the conduction offsets on 40, many of them derived from measured gaps. They were 0.91 and 0.93 eV off (root mean square). Half of the valence offsets were within 0.38 eV, but 19 missed by over 1 eV, and the worst by 3.9 eV. Sorted afterwards, those with a face that is said to be made neutral by a partly filled plane, or with a warning of a field, did no better than predicting no change, and those with a gap of over 6 eV were about 1.2 eV off. The work and the dipole are unchecked. About a fifth of the library was added after this comparison: most of its magnets, ordered alloys and semimetals, every crystal of over 24 atoms, and those with Pr, Nd or a noble gas.", "properties": {"valence offset": {"bar": "missed, with a mean error in a change of 0.92 eV, against a bar of 0.35 and 1.76 for predicting no change", "least_change_taken_as_resolved": "0.95 eV"}, "conduction offset": {"bar": "missed, with a mean error in a change of 0.70 eV, against a bar of 0.35 and 1.42 for predicting no change", "least_change_taken_as_resolved": "0.95 eV"}}}, "no_result": "The band edges of bulk GeSb₄Te₇ couldn't be calculated, so no DFT was run on the interface. The electrons did not reach self-consistency.", "run_times": ["r²SCAN+rVV10 potentials and edges of a bulk crystal in our DFT code, 2 runs (8 to 12 atoms): 5 to 17 s each on 16 vCPUs (AMD EPYC).", "HSE06 band edges of a bulk crystal in our DFT code, 2 runs (8 to 12 atoms): 7 to 36 s each on 16 vCPUs (AMD EPYC).", "structure search with the learned potential PET-MAD and D3 (276 atoms): 581 s on 16 vCPUs (Intel Xeon)."]}